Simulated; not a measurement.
{"material": "amorphous Sb₂₅Se₇₅", "family": "chalcogenide glasses", "design": {"Ge": 0, "As": 0, "Sb": 25, "Si": 0, "Ga": 0, "chalcogens": {"Se": 100}}, "nominal_atomic_percent": {"Sb": 25, "Se": 75.0}, "method": "One small cell of this glass. Two learned potentials were used, both NEPs fitted to r²SCAN-D3. The second is the first, fitted further with 1,739 structures of Sb with S, Se or Te. The second quenched this cell from the melt, at the density of its own larger glasses. The first's quench, which is also among the runs, only gave the glass's own record its density. r²SCAN-D3 in the DFT code relaxed the atoms without spin, with the volume held, and HSE06 was run on the result. A gap lies between a cell's highest filled and lowest empty levels at Γ. The gap without tail states leaves about four orbitals per hundred atoms out of each band. The formation energy is from the elements' crystals, with no correction. The quench is many orders of magnitude faster than any real melt's, and the glass has no hydrogen or pores, so a deposited film may be denser or lighter. This composition may crystallise or unmix when it is really melted. The potentials' structures are approximate, which can leave the gaps a little too narrow, and the second's haven't been compared with measurements. No glass with Sb and without Ge was compared with measurements.", "check_against_measurements": "None of these values has been checked against measurements.", "atoms_in_the_cell": {"Sb": 20, "Se": 60}, "shows_crystalline_order": false, "formation_energy_ev_per_atom": -0.081, "r2scan_gap_ev": null, "r2scan_gap_without_tail_states_ev": 1.601, "hse06_gap_ev": null, "hse06_gap_without_tail_states_ev": 2.094, "relaxation": {"converged": true, "largest_force_left_ev_per_angstrom": 0.041}, "structure_from_the_learned_potential": {"cubic_cell_side_angstrom": 13.539, "positions_angstrom": {"Sb": [[12.041, 3.973, 5.822], [8.402, 3.006, 6.007], [0.281, 11.68, 6.651], [11.187, 5.103, 11.056], [10.402, 0.694, 9.637], [10.636, 0.762, 3.47], [11.995, 6.726, 1.178], [1.12, 6.644, 7.808], [7.655, 0.854, 1.01], [7.621, 11.39, 9.647], [7.993, 5.176, 12.823], [1.986, 0.256, 9.415], [3.118, 4.032, 9.53], [8.135, 10.494, 2.681], [3.689, 3.636, 5.887], [1.118, 1.151, 4.397], [4.302, 1.732, 13.293], [10.578, 11.845, 0.057], [6.833, 6.521, 8.98], [3.955, 11.682, 11.694]], "Se": [[1.396, 9.47, 5.751], [1.637, 3.18, 7.485], [3.915, 10.725, 2.976], [4.177, 7.1, 4.229], [8.028, 7.012, 5.347], [10.066, 4.364, 7.438], [0.727, 4.033, 2.333], [3.572, 0.646, 3.533], [6.943, 8.244, 7.014], [0.128, 12.323, 4.139], [9.832, 10.874, 8.351], [4.464, 7.061, 1.872], [2.547, 8.835, 7.677], [3.235, 12.984, 0.283], [7.411, 11.668, 0.484], [11.493, 11.826, 9.707], [11.268, 8.42, 12.822], [4.326, 2.482, 2.329], [8.014, 0.479, 3.556], [5.052, 10.071, 4.915], [10.235, 0.961, 0.55], [1.983, 4.753, 0.459], [13.195, 12.346, 0.082], [13.294, 8.79, 11.644], [2.027, 2.879, 12.616], [6.877, 4.991, 5.092], [12.427, 6.606, 5.059], [0.369, 10.5, 1.325], [9.705, 6.853, 2.472], [12.442, 7.909, 8.579], [6.997, 2.684, 8.274], [8.408, 13.392, 11.124], [2.312, 5.769, 4.501], [5.603, 12.199, 5.881], [10.508, 3.423, 3.746], [8.038, 9.615, 11.542], [11.152, 7.791, 6.596], [5.56, 5.018, 11.695], [11.38, 4.473, 0.038], [10.664, 11.112, 2.572], [4.889, 9.34, 1.321], [4.274, 5.48, 7.647], [2.524, 12.947, 7.01], [0.216, 1.761, 1.996], [12.268, 1.328, 11.374], [4.486, 0.29, 10.265], [8.993, 3.666, 10.917], [5.036, 8.208, 9.904], [12.837, 3.267, 10.151], [7.276, 3.698, 1.231], [1.369, 9.009, 13.322], [7.888, 12.114, 6.006], [4.912, 7.271, 12.056], [1.653, 11.469, 10.5], [8.415, 8.306, 1.171], [8.811, 7.71, 10.408], [10.365, 0.33, 6.193], [12.382, 1.237, 6.99], [5.181, 1.659, 7.231], [1.593, 5.991, 10.268]]}}, "structure_relaxed_by_dft": {"cubic_cell_side_angstrom": 13.539, "positions_angstrom": {"Sb": [[11.829, 4.063, 5.841], [8.125, 3.232, 5.922], [13.295, 12.126, 6.475], [11.253, 5.062, 11.156], [10.485, 0.818, 9.657], [10.461, 0.667, 3.668], [12.109, 6.842, 1.264], [0.913, 6.646, 7.757], [7.734, 0.808, 1.032], [8.057, 11.17, 9.15], [8.23, 5.012, 13.18], [1.853, 13.539, 9.427], [3.412, 4.6, 9.527], [8.071, 10.343, 2.591], [3.26, 3.612, 5.96], [1.263, 1.229, 4.166], [4.499, 1.785, 13.371], [10.756, 11.779, 0.262], [7.167, 6.36, 9.042], [4.418, 11.964, 11.415]], "Se": [[1.313, 9.15, 5.213], [1.826, 3.007, 8.036], [3.753, 10.442, 3.214], [4.124, 6.816, 3.821], [8.154, 7.17, 5.463], [9.851, 4.454, 7.444], [0.717, 4.216, 2.399], [3.689, 0.513, 3.488], [6.984, 8.216, 7.248], [0.18, 12.432, 3.929], [10.495, 10.654, 8.49], [4.184, 7.27, 1.545], [1.878, 9.048, 7.522], [3.545, 12.967, 0.147], [7.6, 11.526, 0.357], [11.753, 12.08, 9.889], [11.071, 8.536, 13.101], [4.581, 2.384, 2.401], [7.857, 0.381, 3.592], [4.993, 9.83, 5.134], [10.317, 0.88, 0.684], [2.027, 4.86, 0.368], [13.409, 12.363, 0.312], [12.965, 8.728, 11.686], [2.157, 2.928, 12.705], [6.934, 5.344, 4.751], [12.18, 6.551, 4.881], [0.584, 10.34, 1.296], [10.012, 7.153, 2.774], [12.018, 7.252, 8.509], [6.561, 2.831, 8.003], [8.226, 13.295, 10.587], [1.792, 7.063, 4.301], [5.5, 11.936, 6.11], [10.456, 3.404, 3.747], [7.798, 9.606, 11.371], [11.344, 8.114, 6.419], [5.666, 4.79, 12.454], [11.328, 4.576, 0.165], [10.618, 11.024, 2.751], [4.997, 9.56, 1.458], [4.148, 5.666, 7.253], [2.195, 12.809, 6.935], [0.251, 1.998, 1.881], [12.241, 1.338, 11.561], [4.36, 0.548, 9.885], [9.048, 3.653, 11.045], [4.949, 7.409, 9.931], [12.918, 3.229, 10.352], [7.761, 3.464, 1.599], [1.291, 8.891, 13.144], [7.778, 11.949, 6.445], [5.285, 7.094, 12.256], [2.167, 11.148, 10.482], [8.371, 8.068, 1.282], [8.8, 7.639, 10.68], [10.114, 0.416, 6.397], [12.376, 1.052, 6.787], [5.204, 1.885, 6.316], [1.48, 6.232, 10.227]]}}, "notes_on_the_results": {"why_null": "Values of r2scan_gap_ev and hse06_gap_ev that aren't known to be sound are left out."}, "run_times": ["the first learned potential's quench at 0.5 K/ps in LAMMPS, 4 melts to a run, 4 runs (400 atoms): 5,513 to 5,939 s each on 4 vCPUs (AMD EPYC).", "the second learned potential's quench at 0.5 K/ps in LAMMPS, 16 melts to a run: 7,850 s on 16 vCPUs (AMD EPYC).", "the second learned potential's quench of small cells in LAMMPS, 6 cells to a run: 116 s on 8 vCPUs (AMD EPYC).", "r²SCAN-D3 relaxation of the atoms in the DFT code, 6 cells to a run: 620 s on 16 vCPUs (Intel Xeon).", "HSE06 single point, 6 cells to a run: 194 s on 16 vCPUs (Intel Xeon).", "r²SCAN-D3 single point, 6 cells to a run: 44 s on 16 vCPUs (Intel Xeon)."]}